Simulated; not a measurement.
{"formula": "Pd8Cu2Al", "space_group": "C2/m", "property": "Bader charges", "method": {"name": "r²SCAN, with Bader's analysis of the density", "program": "our DFT code", "known_error": "In our tests on over 100 crystals, our DFT code's and VASP's mean charges of an element differed by 0.01 e in the median, and by about 0.3 e at most, in perchlorates, where our DFT code's match a calculation with all the electrons."}, "notes": ["Sites are numbered by element in the order of the structure's list, and are given only where an element's atoms differ by 0.05 e or more.", "A Bader charge is not an oxidation state: in a salt it's usually smaller, and in an alloy it also counts how the atoms share the space.", "Our own script averages the atoms' charges, and gives any maximum of the density on a bond between two like atoms of a non-metal or metalloid to those atoms.", "Electrons between the atoms, as in an electride, count as an atom's unless the density has a maximum there."], "structure": {"cell": {"a": 13.664, "b": 3.911, "c": 6.103, "beta": 106.7}, "sites": [["Pd", "4i", 0.0954, 0, 0.4531], ["Pd", "4i", 0.1798, 0, 0.9157], ["Pd", "4i", 0.3596, 0, 0.8083], ["Pd", "4i", 0.4546, 0, 0.2676], ["Cu", "4i", 0.2739, 0, 0.3631], ["Al", "2a", 0, 0, 0]], "relaxed_in": "r²SCAN", "starting_structure": "a guess, made by putting other elements into a known structure and scaling its cell"}, "values": {"mean_charges_e": {"Pd": -0.3, "Cu": 0.26, "Al": 1.85}, "charges_of_unlike_sites_e": {"Pd1": -0.26, "Pd2": -0.28, "Pd3": -0.33, "Pd4": -0.31}, "mean_basin_volumes_Å3": {"Pd": 15.9, "Cu": 11.3, "Al": 6.7}}, "ground_state": {"method": "r²SCAN", "program": "our DFT code", "energy_above_hull_meV_per_atom": 25, "magnetic_order": "none"}, "run_times": {"this_property": ["Our DFT code, r²SCAN single point with Bader charges (11 atoms, 600 k-points): 26 s on 16 vCPUs (AMD EPYC)."]}}